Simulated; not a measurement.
{"formula": "Tc2SeS3", "space_group": "P-1", "property": "effective masses", "method": {"name": "r²SCAN+rVV10 without spin–orbit coupling or phonons, as the bare bands' conductivity masses, averaged over each edge's carriers at 300 K", "program": "The DFT code and BoltzTraP2 26.3.1", "known_error": "In our tests against HSE06 with spin–orbit coupling, r²SCAN's mean masses were 8% off for the electrons of 12 semiconductors and 13% off for the holes of nine, which were mostly too light."}, "notes": ["A carrier's mass is the harmonic mean over directions.", "The distance to the next band is the least at one k-point, among the states within 0.1 eV of the edge.", "Coordinates of k are in the reciprocal axes of the conventional cell."], "caution": "The crystal's structure or ground state is in some doubt; see the notes after the results.", "values": {"electron_mass_mₑ": 1.5, "electron_masses_by_direction_mₑ": {"at 22° from [01−1]": 0.79, "at 13° from a": 1.8, "at 21° from the normal to the ab plane": 5.5}, "electron_mass_within_layers_mₑ": 1.2, "electron_density_of_states_mass_mₑ": 2.9, "effective_density_of_conduction_states_at_300_K_per_cm3": 1.2e+20, "conduction_bottom_at": "zone-boundary point k = (0, 0, 0.5)", "distance_to_the_next_conduction_band_eV": 0.25, "hole_mass_mₑ": 1.2, "hole_masses_by_direction_mₑ": {"at 17° from the normal to the ac plane": 0.81, "at 20° from c": 1.1, "at 3° from a": 3.1}, "hole_mass_within_layers_mₑ": 1.3, "hole_density_of_states_mass_mₑ": 2.4, "effective_density_of_valence_states_at_300_K_per_cm3": 9e+19, "valence_top_at": "near k = (0.04, −0.21, 0.2)", "distance_to_the_next_valence_band_eV": 0.26}, "structure": {"cell": {"a": 6.423, "b": 6.57, "c": 6.418, "alpha": 91.08, "beta": 104.39, "gamma": 118.91}, "sites": [["Tc", "2i", 0.0117, 0.2076, 0.0022], ["Tc", "2i", 0.4368, 0.1875, 0.0067], ["Se", "2i", 0.2528, 0.6305, 0.2172], ["S", "2i", 0.2346, 0.8532, 0.7532], ["S", "2i", 0.2402, 0.1106, 0.2806], ["S", "2i", 0.278, 0.3943, 0.7868]], "relaxed_in": "r²SCAN+rVV10", "starting_structure": "a guess, made by putting other elements into another crystal's structure, and relaxing or resizing it with learned potentials"}, "ground_state": {"method": "r²SCAN+rVV10", "program": "dft", "energy_above_hull_meV_per_atom": 5, "magnetic_order": "none"}, "notes_on_the_results": {"notes": ["The remaining notes are on the crystal's structure and ground state.", "At its size, the gap in r²SCAN+rVV10 is typically 20 to 40% too narrow, by our tests, and can be under half the real one."]}, "run_times": {"this_property": ["r²SCAN+rVV10 single point with band energies, 6 runs (12 atoms, 120 k-points): from 7 s (bands at 141 k-points) to 27 s (bands at 320 k-points) on 16 vCPUs, summing to 92 s.", "BoltzTraP2, band interpolation and Boltzmann transport (12 atoms, 5 bands, 654 irreducible k-points): 12 s on 4 vCPUs (Intel Xeon).", "Together these used 25 vCPU-minutes."]}}